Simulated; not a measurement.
{"series": "Reactions with Al(C2H5)3 in the gas: exchange of ligands, by its Al–C2H5, at a precursor's H", "what_changes": "the precursor, which may be a fragment of one or the product of its earlier exchanges, and may never have been made", "about": "These values are gathered from the members' own records, and the series may have further members that aren't given here. A pair of members is compared in the methods that have both. The methods disagree on it if two put it in opposite orders, each by more than any stated margin, and it's otherwise too close to tell if one is within that margin. Signs are counted likewise. A percentage is null where the mean size is within the margin. Agreement between methods doesn't show that they're right.", "quantities": [{"quantity": "the reaction's enthalpy at 298 K, in kJ/mol", "methods_and_checks": ["Single points in def2-TZVPD in PySCF, on ωB97X-D3(BJ) structures (or in a few cases ωB97X-V's) that the learned potential OrbMol-v2 proposed, with harmonic thermal terms. Each is one reaction of free molecules in the gas, which was listed by rule, and the pair may react faster in another way. Against measurements on small molecules, ωB97M-V missed three of our five marks. Its reaction enthalpies are off by 7 kJ/mol on average (8%) in 27 cases with no transition metal, which passed, and by 20 (24%) in 14 with one, which missed. Its 16 rates of abstraction are off threefold on average, which passed. Its 12 other rates are off twentyfold, and their changes between like cases by 106%, which missed. The worst are its only two of transition metals: Ti(NMe2)4 with NH3 is ten million times too slow, for no known reason, and Fe(CO)4 with H2, which changes spin, 20,000 times too fast. Its 20 activation energies are off by 7 kJ/mol (42%), which missed. In that order CCSD(T), which lacks that Ti case, is off by 6%, 16%, elevenfold, eightfold and 21%. Four more cases have no calculated rate. Nearly all the rates are of silanes and germanes, and none is of Mo, W, Ru, Rh or Ir, nor of an exchange between centres, a silylation, an addition to an oxo or a transfer of O."], "members": [{"member": "AlH(CH3)2 + Al(C2H5)3 → Al(C2H5)(CH3)2 + AlH(C2H5)2", "ωB97M-V": 0.2, "PW6B95-D3(BJ)": 0.1, "PBE0-D3(BJ)": 0.1, "r²SCAN-D4": 0.2}, {"member": "GeH4 + Al(C2H5)3 → GeH3CH2CH3 + AlH(C2H5)2", "ωB97M-V": 9.1, "PW6B95-D3(BJ)": 9.0, "PBE0-D3(BJ)": 8.7, "r²SCAN-D4": 10.7}, {"member": "MoH2Cp2 + Al(C2H5)3 → MoH(C2H5)Cp2 + AlH(C2H5)2 (Cp is cyclopentadienyl, C5H5)", "ωB97M-V": 67.6, "PW6B95-D3(BJ)": 63.4, "PBE0-D3(BJ)": 70.9, "r²SCAN-D4": 68.1}, {"member": "SiH2Cl2 + Al(C2H5)3 → SiHCl2CH2CH3 + AlH(C2H5)2", "ωB97M-V": -25.1, "PW6B95-D3(BJ)": -23.6, "PBE0-D3(BJ)": -25.0, "r²SCAN-D4": -23.5}, {"member": "SiH2I2 + Al(C2H5)3 → SiHI2CH2CH3 + AlH(C2H5)2", "ωB97M-V": -24.7, "PW6B95-D3(BJ)": -23.5, "PBE0-D3(BJ)": -24.6, "r²SCAN-D4": -21.5}, {"member": "SiH3N(CH3)2 + Al(C2H5)3 → SiH2(CH2CH3)(N(CH3)2) + AlH(C2H5)2", "ωB97M-V": -11.6, "PW6B95-D3(BJ)": -10.4, "PBE0-D3(BJ)": -11.0, "r²SCAN-D4": -9.9}, {"member": "SiHCl3 + Al(C2H5)3 → SiCl3CH2CH3 + AlH(C2H5)2", "ωB97M-V": -29.7, "PW6B95-D3(BJ)": -27.7, "PBE0-D3(BJ)": -29.5, "r²SCAN-D4": -27.7}, {"member": "WH2Cp2 + Al(C2H5)3 → WH(C2H5)Cp2 + AlH(C2H5)2 (Cp is cyclopentadienyl, C5H5)", "ωB97M-V": 62.2, "PW6B95-D3(BJ)": 59.6, "PBE0-D3(BJ)": 66.1, "r²SCAN-D4": 64.7}], "agreement": {"margin": 4.0, "all methods": {"on_each_member's_sign": {"agree": 7, "disagree": 0, "too_close_to_tell": 1}, "on_each_pair's_order": {"agree": 26, "disagree": 0, "too_close_to_tell": 2}}, "PW6B95-D3(BJ) against ωB97M-V": {"on_each_member's_sign": {"agree": 7, "disagree": 0, "too_close_to_tell": 1}, "on_each_pair's_order": {"agree": 26, "disagree": 0, "too_close_to_tell": 2}, "mean_difference": -0.137, "mean_absolute_difference_as_percent_of_the_mean_size": 5.6, "mean_absolute_difference_in_changes_between_members_as_percent_of_their_mean_size": 5.6}, "PBE0-D3(BJ) against ωB97M-V": {"on_each_member's_sign": {"agree": 7, "disagree": 0, "too_close_to_tell": 1}, "on_each_pair's_order": {"agree": 27, "disagree": 0, "too_close_to_tell": 1}, "mean_difference": 0.963, "mean_absolute_difference_as_percent_of_the_mean_size": 3.8, "mean_absolute_difference_in_changes_between_members_as_percent_of_their_mean_size": 4.0}, "r²SCAN-D4 against ωB97M-V": {"on_each_member's_sign": {"agree": 7, "disagree": 0, "too_close_to_tell": 1}, "on_each_pair's_order": {"agree": 26, "disagree": 0, "too_close_to_tell": 2}, "mean_difference": 1.64, "mean_absolute_difference_as_percent_of_the_mean_size": 5.7, "mean_absolute_difference_in_changes_between_members_as_percent_of_their_mean_size": 2.7}}}, {"quantity": "the enthalpy of the fastest path's highest saddle over the free reactants at 298 K, in kJ/mol", "methods_and_checks": ["Single points in def2-TZVPD in PySCF, on ωB97X-D3(BJ) structures (or in a few cases ωB97X-V's) that the learned potential OrbMol-v2 proposed, with harmonic thermal terms. Each is one reaction of free molecules in the gas, which was listed by rule, and the pair may react faster in another way. Against measurements on small molecules, ωB97M-V missed three of our five marks. Its reaction enthalpies are off by 7 kJ/mol on average (8%) in 27 cases with no transition metal, which passed, and by 20 (24%) in 14 with one, which missed. Its 16 rates of abstraction are off threefold on average, which passed. Its 12 other rates are off twentyfold, and their changes between like cases by 106%, which missed. The worst are its only two of transition metals: Ti(NMe2)4 with NH3 is ten million times too slow, for no known reason, and Fe(CO)4 with H2, which changes spin, 20,000 times too fast. Its 20 activation energies are off by 7 kJ/mol (42%), which missed. In that order CCSD(T), which lacks that Ti case, is off by 6%, 16%, elevenfold, eightfold and 21%. Four more cases have no calculated rate. Nearly all the rates are of silanes and germanes, and none is of Mo, W, Ru, Rh or Ir, nor of an exchange between centres, a silylation, an addition to an oxo or a transfer of O."], "members": [{"member": "GeH4 + Al(C2H5)3 → GeH3CH2CH3 + AlH(C2H5)2", "ωB97M-V": 104.5, "PW6B95-D3(BJ)": 91.1, "PBE0-D3(BJ)": 89.4, "r²SCAN-D4": 90.6}, {"member": "MoH2Cp2 + Al(C2H5)3 → MoH(C2H5)Cp2 + AlH(C2H5)2 (Cp is cyclopentadienyl, C5H5)", "ωB97M-V": 138.5, "PW6B95-D3(BJ)": 117.4, "PBE0-D3(BJ)": 134.4, "r²SCAN-D4": 129.8}, {"member": "SiH2Cl2 + Al(C2H5)3 → SiHCl2CH2CH3 + AlH(C2H5)2", "ωB97M-V": 54.6, "PW6B95-D3(BJ)": 41.1, "PBE0-D3(BJ)": 37.4, "r²SCAN-D4": 41.9}, {"member": "SiH2I2 + Al(C2H5)3 → SiHI2CH2CH3 + AlH(C2H5)2", "ωB97M-V": 53.1, "PW6B95-D3(BJ)": 37.5, "PBE0-D3(BJ)": 34.9, "r²SCAN-D4": 42.7}, {"member": "SiH3N(CH3)2 + Al(C2H5)3 → SiH2(CH2CH3)(N(CH3)2) + AlH(C2H5)2", "ωB97M-V": 43.5, "PW6B95-D3(BJ)": 29.6, "PBE0-D3(BJ)": 28.0, "r²SCAN-D4": 30.2}, {"member": "SiHCl3 + Al(C2H5)3 → SiCl3CH2CH3 + AlH(C2H5)2", "ωB97M-V": 70.3, "PW6B95-D3(BJ)": 56.7, "PBE0-D3(BJ)": 54.7, "r²SCAN-D4": 60.6}, {"member": "WH2Cp2 + Al(C2H5)3 → WH(C2H5)Cp2 + AlH(C2H5)2 (Cp is cyclopentadienyl, C5H5)", "ωB97M-V": 146.9, "PW6B95-D3(BJ)": 127.1, "PBE0-D3(BJ)": 141.9, "r²SCAN-D4": 139.2}], "agreement": {"margin": 4.0, "all methods": {"on_each_member's_sign": {"agree": 7, "disagree": 0}, "on_each_pair's_order": {"agree": 20, "disagree": 0, "too_close_to_tell": 1}}, "PW6B95-D3(BJ) against ωB97M-V": {"on_each_member's_sign": {"agree": 7, "disagree": 0}, "on_each_pair's_order": {"agree": 20, "disagree": 0, "too_close_to_tell": 1}, "mean_difference": -15.8, "mean_absolute_difference_as_percent_of_the_mean_size": 18.1, "mean_absolute_difference_in_changes_between_members_as_percent_of_their_mean_size": 7.1}, "PBE0-D3(BJ) against ωB97M-V": {"on_each_member's_sign": {"agree": 7, "disagree": 0}, "on_each_pair's_order": {"agree": 20, "disagree": 0, "too_close_to_tell": 1}, "mean_difference": -13.0, "mean_absolute_difference_as_percent_of_the_mean_size": 14.8, "mean_absolute_difference_in_changes_between_members_as_percent_of_their_mean_size": 12.7}, "r²SCAN-D4 against ωB97M-V": {"on_each_member's_sign": {"agree": 7, "disagree": 0}, "on_each_pair's_order": {"agree": 20, "disagree": 0, "too_close_to_tell": 1}, "mean_difference": -10.9, "mean_absolute_difference_as_percent_of_the_mean_size": 12.5, "mean_absolute_difference_in_changes_between_members_as_percent_of_their_mean_size": 5.8}}}]}